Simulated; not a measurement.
{"property": "nucleation of a metal on a surface: a small cluster, flat against heaped", "metal": "Ti", "atoms": 2, "substrate": "bare β-Mo₂N(001)", "series": ["Ti clusters on bare β-Mo₂N(001), by the number of atoms", "Clusters of 2 atoms on bare β-Mo₂N(001), by the metal", "Clusters of 2 Ti atoms, by the substrate"], "slab": "The slab was cut from the bulk crystal, with 4 atomic layers. The lowest 2 are held at the bulk's places. Its cell has 96 atoms. In r²SCAN+rVV10 this slab is slightly lower with weak magnetic moments, which may be an artefact of the functional.", "method": "Plane-wave PAW DFT, with a dipole correction, a 3×3 k-mesh and 0.15 eV of Gaussian smearing, from which the energies are extrapolated to none. PBEsol (cutoff 510 eV) chose the structures. r²SCAN+rVV10 (510 eV) and RPBE (510 eV) relaxed those again wherever they give a value, with no wider search. All are on r²SCAN+rVV10's lattice. In the DFT code each final energy had a search for lower electronic states with collinear spins, which doesn't try every magnetic order. There is no spin–orbit, zero-point or thermal term, and no vibrations were calculated. The free atom is in each method's lowest state, which needn't be the real atom's.", "search": "The learned potentials PET-MAD-S v1.6.0 and PET-OMat-S v1.0.0 (with D3) and a third one relaxed 350 random, grown and altered starts, and any that split or came within 4.3 Å of its periodic image was dropped. PBEsol at 450 eV on a 2×2 k-mesh shifted off Γ began to relax 9 of their low structures, and went on with 5, of which 3 had the full settings. A potential also chose some of the relaxations' steps, but every structure here ends on DFT's own forces (at most 0.06 eV/Å, or 0.08 in the other relaxed methods). In r²SCAN+rVV10 and RPBE the lone adatom is a lower one, at another site or spin than the one that is printed, from a separate search for its diffusion in the same cell. The clusters had no such search, so that is left out of the agreement on the binding's sign.", "definitions": "A cluster is heaped if an atom sits on top of others, or stands over 1.2 Å above one and clearly further from the slab, so an upright one counts. Any other is called flat, and can be tilted, puckered or even three-dimensional. Either may be a saddle. One under which a bond of the slab has parted counts apart, as reacted. Reactions, alloying and defects weren't searched for. But for their difference, the energies are of the lower of flat and heaped, and a positive binding is a gain.", "known_errors": "This method missed our own marks against measurements. In r²SCAN+rVV10, dimers' binding on metals had a median error of 47% (0.09 eV; always guessing the measured median gives 34%), too strong in 6 of 14, with the right sign in 10 of 11 changes over 0.1 eV. Lone atoms' binding, nearly all on metals, had a median error of 26% (0.53 eV; always guessing the measured median gives 15%), too strong in 21 of 26, with the right sign in 48 of 62 changes over 0.1 eV. Whether the flat cluster of six is the lower gave the observed wetting in 50 of 59 pairs, and wrongly said 'wets' in 9 and 'does not wet' in 0, while guessing that metals alone are wetted gets 50. No nitride, silica or passivated face was among these. A search of twice the effort from another seed, on 25 random pairs of this sort, ended over 0.1 eV lower for 8 of 129 structures and as much higher for 1 (by at most 1.2 eV, or 11% of that one's binding against free atoms). It found 6 forms that the first hadn't, and missed 3. With a denser mesh (and a metal one layer thicker) or a wider sheet, the binding per atom of 12 clusters of four against free atoms moved by at most 0.09 eV (2%). Heaped less flat moved by at most 0.11 eV (10% of its mean size), but for one case whose new search missed the lowest heap, by 2.0 eV.", "doubts": ["Some of these results are doubtful; see the notes after them."], "energies_eV": {"binding per atom, against lone adatoms": {"PBEsol": 0.2, "r²SCAN+rVV10": 0.2, "RPBE": 0.22}, "binding of the last atom, against a lone adatom": {"PBEsol": 0.41, "r²SCAN+rVV10": 0.4, "RPBE": 0.45}, "energy per atom over the bulk metal": {"PBEsol": 0.48, "r²SCAN+rVV10": 0.45, "RPBE": 0.7}, "binding per atom, against free atoms": {"PBEsol": 5.34, "r²SCAN+rVV10": 4.43, "RPBE": 4.11}}, "forms_not_found": {"heaped": "The potentials' search gave no heaped structure, so DFT tried none."}, "reacted_over_the_lowest_intact_in_PBEsol_eV": -0.24, "structures_in_PBEsol": {"surface_cell_ang": [[12.01, 0.0], [0.0, 12.01]], "flat": {"shape": "a line", "raised_atoms": 0, "distances_between_neighbours_ang": [2.8], "each_atom's_nearest_in_the_slab_ang": ["Mo 2.53, Mo 2.55, Mo 2.63, Mo 2.65", "N 1.91"], "heights_over_the_clean_slab's_highest_atom_but_H_ang": [1.18, 1.56], "largest_move_of_a_slab_atom_but_H_ang": 0.26, "bader_charge_e": 1.39, "atoms'_Hirshfeld_moments_muB": [0.0, 0.0], "moment_of_the_cell_muB": 0.0, "work_function_eV": 3.56, "binding_within_the_cluster_lifted_off_and_frozen_eV": 2.31, "binding_of_that_frozen_cluster_to_the_slab_eV": 8.38, "distance_to_its_periodic_image_ang": 9.3, "atoms_from_its_middle_ang": ["Ti -0.30 -1.36 -0.19", "Ti 0.30 1.36 0.19"], "nearest_slab_atoms_ang": ["N -0.34 1.83 -1.54", "Mo 1.37 0.12 -1.63", "Mo -1.77 0.15 -1.59", "Mo -1.73 -2.84 -1.68", "Mo 1.30 -2.86 -1.64", "Mo 1.38 3.23 -1.62", "Mo -0.24 -1.34 -3.39", "N -3.32 -1.33 -1.39", "N -0.21 -4.40 -1.40"]}, "reacted": {"shape": "a line", "distances_between_neighbours_ang": [2.63], "each_atom's_nearest_in_the_slab_ang": ["N 1.88", "N 2.22, Mo 2.40"], "heights_over_the_clean_slab's_highest_atom_but_H_ang": [1.33, 1.31], "slab_bonds_parted": {"Mo–N": 3}, "largest_move_of_a_slab_atom_but_H_ang": 1.71, "bader_charge_e": 1.71, "atoms'_Hirshfeld_moments_muB": [0.0, 0.0], "moment_of_the_cell_muB": 0.0, "work_function_eV": 3.57, "distance_to_its_periodic_image_ang": 9.6, "atoms_from_its_middle_ang": ["Ti 0.46 -1.23 0.01", "Ti -0.46 1.23 -0.01"], "nearest_slab_atoms_ang": ["N -1.36 -0.79 -0.20", "Mo -1.68 0.35 -1.87", "Mo 1.43 -2.64 -1.78", "Mo 1.57 0.55 -1.54", "Mo -1.67 -2.45 -1.49", "Mo -1.58 3.38 -1.57", "N -3.19 1.98 -1.34", "Mo 1.34 3.41 -1.62"]}}, "lone_adatom": {"binding_against_the_free_atom_eV": {"PBEsol": 5.14, "r²SCAN+rVV10": 4.23, "RPBE": 3.89}, "in_PBEsol": {"each_atom's_nearest_in_the_slab_ang": ["Mo 2.55, Mo 2.55, Mo 2.56, Mo 2.56"], "heights_over_the_clean_slab's_highest_atom_but_H_ang": [1.13], "largest_move_of_a_slab_atom_but_H_ang": 0.09, "bader_charge_e": 0.67, "atoms'_Hirshfeld_moments_muB": [0.0], "moment_of_the_cell_muB": 0.0, "work_function_eV": 3.75}}, "free_atom's_unpaired_electrons": {"PBEsol": 4.0, "r²SCAN+rVV10": 4.0, "RPBE": 3.7}, "bulk_metal_cohesive_energy_eV": {"PBEsol": 5.82, "r²SCAN+rVV10": 4.88, "RPBE": 4.81}, "clean_slab_in_PBEsol": {"work_function_eV": 3.91}, "notes_on_the_results": {"doubts": ["With 2 Ti a reacted structure lies lower in PBEsol, so the intact ones that the energies use are only metastable.", "The clean slab is magnetic in r²SCAN+rVV10, which may be an artefact, and the energies there include whatever of that magnetism the metal quenches."]}, "run_times": ["relaxations with a learned potential, and not DFT, 4 runs (97 to 98 atoms): 1 to 8 s each on one shared H100.", "search for a cluster's structures on the learned potential PET-MAD-S v1.6.0, 2 runs (97 to 98 atoms): 297 to 502 s each on 8 vCPUs (AMD EPYC).", "search for a cluster's structures on the learned potential PET-OMat-S v1.0.0, 2 runs (97 to 98 atoms): 160 to 472 s each on 8 vCPUs (AMD EPYC, Intel Xeon).", "PBEsol points of a first look at a cluster, in the DFT code, 3 runs (97 to 98 atoms): 226 to 263 s each on 16 vCPUs (Intel Xeon).", "PBEsol points of a first look at a cluster (first steps chosen on PET-MAD-S v1.6.0, corrected to them), in the DFT code, 6 runs (97 to 98 atoms): 138 to 300 s each on 16 vCPUs (AMD EPYC, Intel Xeon, Intel Xeon 6975P-C).", "PBEsol points of a first look at a cluster (first steps chosen on PET-OMat-S v1.0.0, corrected to them), in the DFT code, 8 runs (97 to 98 atoms): 139 to 636 s each on 16 vCPUs (AMD EPYC, Intel Xeon, Intel Xeon 6975P-C, Intel Xeon Platinum 8488C).", "PBEsol points that relax a cluster (first steps chosen on PET-OMat-S v1.0.0, corrected to them), in the DFT code, 4 runs (97 to 98 atoms): 287 to 879 s each on 8 vCPUs (Intel Xeon).", "PBEsol points that relax a cluster (first steps chosen on PET-MAD-S v1.6.0, corrected to them), in the DFT code, 3 runs (97 to 98 atoms): 167 to 297 s each on 8 vCPUs (AMD EPYC, AMD EPYC 9755).", "PBEsol points that relax a cluster, with the search for lower states (first steps chosen on PET-OMat-S v1.0.0, corrected to them), in the DFT code, 2 runs (98 atoms): 795 to 817 s each on 32 vCPUs (AMD EPYC 9755, Intel Xeon).", "PBEsol points that relax a cluster, with the search for lower states (first steps chosen on PET-MAD-S v1.6.0, corrected to them), in the DFT code, 2 runs (97 to 98 atoms): 740 to 800 s each on 32 vCPUs (AMD EPYC 9755).", "r²SCAN+rVV10 points that relax a cluster, with the search for lower states (first steps chosen on PET-MAD-S v1.6.0, corrected to them), in the DFT code, 2 runs (97 to 98 atoms): 2,148 to 2,345 s each on 32 vCPUs (AMD EPYC 9755).", "RPBE points that relax a cluster, with the search for lower states (first steps chosen on PET-MAD-S v1.6.0, corrected to them), in the DFT code, 2 runs (97 to 98 atoms): 1,065 to 1,301 s each on 32 vCPUs (Intel Xeon).", "PBEsol single points of a cluster lifted off its slab, with the search for lower states, in the DFT code (2 atoms): 41 s on 8 vCPUs (Intel Xeon).", "r²SCAN+rVV10 relaxation of a clean slab (96 atoms): 4,029 s on 16 vCPUs (AMD EPYC).", "PBEsol relaxation of a clean slab, 2 runs (96 atoms): 168 to 531 s each on 16 vCPUs (AMD EPYC).", "test of whether clusters break a slab's bonds, on the learned potential PET-MAD-S v1.6.0 (100 atoms): 124 s on 4 vCPUs (Intel Xeon).", "test of whether clusters break a slab's bonds, on the learned potential PET-OMat-S v1.0.0 (100 atoms): 75 s on 4 vCPUs (Intel Xeon).", "drawing of a cluster's random starts, 14 runs (97 to 102 atoms): 3 to 5 s each on 4 vCPUs (AMD EPYC, Intel Xeon).", "PBEsol points that relax a cluster, in the DFT code (97 atoms): 176 s on 8 vCPUs (AMD EPYC).", "RPBE relaxation of a clean slab, 2 runs (96 atoms): 236 to 641 s each on 16 vCPUs (AMD EPYC).", "PBEsol single point of a clean slab, with the search for lower states, in the DFT code (96 atoms): 425 s on 16 vCPUs (AMD EPYC).", "PBEsol states of a free atom in the DFT code (1 atoms): 69 s on 8 vCPUs (AMD EPYC).", "PBEsol relaxation of a bulk metal in the DFT code (2 atoms): 9 s on 8 vCPUs (AMD EPYC).", "r²SCAN+rVV10 single point of a clean slab, with the search for lower states, in the DFT code (96 atoms): 1,066 s on 16 vCPUs (AMD EPYC).", "r²SCAN+rVV10 states of a free atom in the DFT code (1 atoms): 75 s on 8 vCPUs (AMD EPYC).", "r²SCAN+rVV10 relaxation of a bulk metal in the DFT code (2 atoms): 17 s on 8 vCPUs (AMD EPYC).", "RPBE single point of a clean slab, with the search for lower states, in the DFT code (96 atoms): 553 s on 16 vCPUs (AMD EPYC).", "RPBE states of a free atom in the DFT code (1 atoms): 61 s on 8 vCPUs (AMD EPYC).", "RPBE relaxation of a bulk metal in the DFT code (2 atoms): 9 s on 8 vCPUs (AMD EPYC)."]}